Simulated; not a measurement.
{"series": "Thermal ALD on Cu(111) with NH3", "what_changes": "the metal's precursor", "about": "These values are gathered from the members' own records, and the series may have further members that aren't given here. A pair of members is compared in the methods that have both. The methods disagree on it if two put it in opposite orders, each by more than any stated margin, and it's otherwise too close to tell if one is within that margin. Signs are counted likewise. A percentage is null where the mean size is within the margin. Agreement between methods doesn't show that they're right.", "quantities": [{"quantity": "the lowest temperature at which the film grows, limited or not, in K", "methods_and_checks": ["Our own mean-field simulations of thermal ALD on one face of the film, every 25 °C from 50 to 650 °C, with rate constants from plane-wave DFT: rev-vdW-DF2's structures and vibrations, and each functional's single points. Doses are 10 Pa of the precursor for 2 s and 100 Pa of each co-reactant for 10 s. optB88-vdW is close kin to rev-vdW-DF2, and RPBE has no dispersion, which can give a molecule a false barrier to landing. The model has only the film's own surface and buries free carbon only where a quantity says so, so it can miss the decomposition that ends a real window. It assumes that by-products never return, so that an uphill cycle can run, that a dose of Si or B limits itself, and that just one layer of a compound film can react in a cycle, and mixes freely. It also assumes that H and a co-reactant's own species don't crowd the precursor's, though in DFT's layers they do. Many windows rest on that, so a note gives rev-vdW-DF2's value with shared crowding where it differs. Each cycle has its own list of steps, whose choice can change a carbon-bearing precursor's growth hundreds of times, and decide whether there is any. A full layer can jam, since a step's products need their whole size in it, which can give a false lack of growth. Growth can be very sensitive to those sizes: making one residue 7% smaller cut one cycle's a hundredfold, and giving fragments that differ only in H their own sizes, in place of one, moved some onsets by over 200 K, in several functionals alike. Growth counts as the film's where it's near its composition, the precursor doesn't go on depositing with its residues, and no one foreign solid stays favoured, with over one atom a nm² of its foreign elements on the face, through all the doses (in unlimited growth, the precursor's) of the last cycle, or of most of the last ones where they swing. One usually is after some dose, so a real film may be impure. Growth doesn't count as self-limited where a longer dose of the precursor, or of a co-reactant with Al or Zn, was found to raise the deposit steeply, to several layers. All four functionals put every checked deposition from a halide, a carbonyl or RuO4 too far uphill, by about half of its enthalpy's mean size, so a lack of growth, or etching, may be false even where they agree. This model missed our pass mark against published processes (70% of each outcome right, and temperatures within 50 K, better than guessing their median and 75% in order). So did an earlier version, whose cases guided its changes. It ran at its own doses, on flat faces, and is fitted to no case, but wasn't built blind to any. Growth counted, self-limited or not, at any temperature that the paper tried, unless one foreign solid stayed favoured. The figures are rev-vdW-DF2's. Its new cases are too few for a pass. Of 6 processes that grew the metal, it grew it in 3, but all of those are just old cases with one more dose. In 6 that grew an oxide or a nitride, it grew no metal, but nothing else either. For 7 precursors, its temperatures of decomposition were a mean 219 K from the published ones (42% of the absolute temperature; +162 K with its sign), or 120 K (23%; +40 K) if their carbon can become graphite, against 85 K for guessing their median. Many of the published ones are only upper bounds, and one is disputed. On the old cases, which are no test of the changes, it grew the metal in 19 of the 24 that did (RPBE in 4, and rev-vdW-DF2 in 2 if every adsorbate crowds every other), and wrongly in 3 of the 11 that didn't. It was off by 78 K (16%; +58 K) in 18 lowest reported temperatures of growth, against 47 K for guessing, and by 267 K (50%; +255 K) in 8 of decomposition, or 126 K (24%; +37 K) with graphite, against 86 K. Temperatures outside 50 to 650 °C count as those ends, and without graphite 9 of the 15 precursors didn't decompose below 650 °C. Most of the processes that grew the metal burn the ligands of Ru, Rh or Ir, and none confirms the model's growth from a chloride, or of a silicide or an aluminide. The model also missed our pass mark on published processes for Co, Cu, Ni, Pt, W and four nitrides, with no silicide or aluminide among them. They were listed beforehand, but the model was then changed after runs on closely related cycles, and a few weren't calculated. In rev-vdW-DF2 it grew the metal in 13 of 15 that did (7 if every adsorbate crowds every other, and 4 in RPBE), though two of those were only a Cu precursor's own decomposition. The count stayed at 13 until more of nitrogen's steps were added, which made it 14, but that came after these results had been seen, so the gain is no test. It grew the metal in just 2 of 12 more that had been set aside as poorer tests. It grew a conducting nitride in 2 of 10 that did, and only from 450 °C. Of 28 that gave an oxide, another nitride or nothing, it wrongly grew the conductor in 11 (4 with that crowding), and nothing in 14. With O₂ or O₃ as the only co-reactant, all 12 processes of Co, Cu, Ni and W really gave oxides, but it gave the metal in 7. It was off by a mean 122 K (23% of the absolute temperature; +89 K with its sign) in 11 lowest reported temperatures of growth, most of all on the nitrides, against 79 K for guessing their median. In 11 temperatures of decomposition, many only bounds and none on Cu or Ni, it was off by 264 K (51%; +264 K), or 135 K (26%; +84 K) with graphite, against 66 K. Those figures count as 650 °C the 2 that didn't grow below that, and the 7 that didn't decompose (1 with graphite)."], "members": [{"member": "Cu(P(CH3)3)(acac)", "note": "None up to 923 K in RPBE. Perhaps lower in r²SCAN+rVV10. With shared crowding, 323 K. The cycles already deposit from 323 K in rev-vdW-DF2 (solid Cu3N) and 323 K in optB88-vdW (solid Cu3N), and only the favouring of that solid keeps this from counting. How much of it would form wasn't calculated. The precursor's carbon has no sink in the model's main runs, so any that stays shuts the face, and limits the growth by assumption. A lack of deposition by the precursor alone, or a window's upper end, is therefore no sign that it's stable. In the other limit, if its carbon can also become graphite with no barrier, which may be too easy, the precursor alone first goes on depositing at 50 °C in rev-vdW-DF2. Only bare C atoms and chains become graphite, so any other fragments can jam the face, and delay that by over 100 K. Growth counts as self-limited at 200 and 450 to 625 °C in rev-vdW-DF2; 200 to 325 and 450 to 650 °C in r²SCAN+rVV10; 175 and 500 to 600 °C in optB88-vdW, though it's unlimited at a lower temperature. Only thresholds tell the two apart, so it may still rise in step with the dose.", "r²SCAN+rVV10": 323.0, "optB88-vdW": 448.0}, {"member": "Cu(P(CH3)3)Cp", "note": "None up to 923 K in RPBE. With shared crowding, 673 K. The cycles already deposit from 523 K in rev-vdW-DF2 (solid C), 498 K in r²SCAN+rVV10 (solid C) and 548 K in optB88-vdW (solid C), and only the favouring of that solid keeps this from counting. How much of it would form wasn't calculated. At 375 °C rev-vdW-DF2 favours solid C after Cu(P(CH3)3)Cp, by 1.42 eV an atom. The model keeps such atoms on top, for another dose to remove, so a real film may be less pure, or that solid. As the precursor lands, a ligand already lets go of much of its hold on the metal, so its binding includes that, and its first barriers aren't those of the whole molecule. Whether a search finds such a form is partly chance, and can make similar precursors' binding differ by over 2 eV. The precursor's carbon has no sink in the model's main runs, so any that stays shuts the face, and limits the growth by assumption. A lack of deposition by the precursor alone, or a window's upper end, is therefore no sign that it's stable. In the other limit, if its carbon can also become graphite with no barrier, which may be too easy, the precursor alone first goes on depositing at 400 °C in rev-vdW-DF2. Only bare C atoms and chains become graphite, so any other fragments can jam the face, and delay that by over 100 K.", "rev-vdW-DF2": 548.0, "r²SCAN+rVV10": 648.0, "optB88-vdW": 673.0}, {"member": "Cu(acac)2", "note": "None up to 923 K in RPBE. The cycles already deposit from 523 K in rev-vdW-DF2 (solid C), 573 K in r²SCAN+rVV10 (solid C) and 548 K in optB88-vdW (solid C), and only the favouring of that solid keeps this from counting. How much of it would form wasn't calculated. At 375 °C rev-vdW-DF2 favours solid C after Cu(acac)2, by 1.02 eV an atom. The model keeps such atoms on top, for another dose to remove, so a real film may be less pure, or that solid. As the precursor lands, a ligand already lets go of much of its hold on the metal, so its binding includes that, and its first barriers aren't those of the whole molecule. Whether a search finds such a form is partly chance, and can make similar precursors' binding differ by over 2 eV. The precursor's carbon has no sink in the model's main runs, so any that stays shuts the face, and limits the growth by assumption. A lack of deposition by the precursor alone, or a window's upper end, is therefore no sign that it's stable. In the other limit, if its carbon can also become graphite with no barrier, which may be too easy, the precursor alone first goes on depositing at 450 °C in rev-vdW-DF2. Only bare C atoms and chains become graphite, so any other fragments can jam the face, and delay that by over 100 K.", "rev-vdW-DF2": 623.0, "r²SCAN+rVV10": 648.0, "optB88-vdW": 648.0}, {"member": "Cu(dmap)2", "note": "None up to 923 K in RPBE. Perhaps lower in rev-vdW-DF2, r²SCAN+rVV10 and optB88-vdW. Published ALD with this precursor runs at 80 to 175 °C, so any deposition by itself there, and the unlimited growth that follows from it, are probably false. As the precursor lands, a ligand already lets go of much of its hold on the metal, so its binding includes that, and its first barriers aren't those of the whole molecule. Whether a search finds such a form is partly chance, and can make similar precursors' binding differ by over 2 eV. The precursor's carbon has no sink in the model's main runs, so any that stays shuts the face, and limits the growth by assumption. A lack of deposition by the precursor alone, or a window's upper end, is therefore no sign that it's stable. In the other limit, if its carbon can also become graphite with no barrier, which may be too easy, the precursor alone first goes on depositing at 50 °C in rev-vdW-DF2. Only bare C atoms and chains become graphite, so any other fragments can jam the face, and delay that by over 100 K.", "rev-vdW-DF2": 323.0, "r²SCAN+rVV10": 323.0, "optB88-vdW": 323.0}, {"member": "Cu(hfac)(cod)", "note": "None up to 923 K in RPBE. Perhaps lower in rev-vdW-DF2 and r²SCAN+rVV10. The cycles already deposit from 323 K in optB88-vdW (solid Cu3N), and only the favouring of that solid keeps this from counting. How much of it would form wasn't calculated. At 50 °C rev-vdW-DF2 favours solid Cu3N (which is unstable to its elements at 300 °C, and so stands for an impure film) after NH3, by 0.03 eV an atom. The model keeps such atoms on top, for another dose to remove, so a real film may be less pure, or that solid. As the precursor lands, a ligand already lets go of much of its hold on the metal, so its binding includes that, and its first barriers aren't those of the whole molecule. Whether a search finds such a form is partly chance, and can make similar precursors' binding differ by over 2 eV. The precursor's carbon has no sink in the model's main runs, so any that stays shuts the face, and limits the growth by assumption. A lack of deposition by the precursor alone, or a window's upper end, is therefore no sign that it's stable. In the other limit, if its carbon can also become graphite with no barrier, which may be too easy, the precursor alone first goes on depositing at 50 °C in rev-vdW-DF2. Only bare C atoms and chains become graphite, so any other fragments can jam the face, and delay that by over 100 K. Growth counts as self-limited at 450 to 650 °C in rev-vdW-DF2; 450 to 650 °C in r²SCAN+rVV10; 450 to 650 °C in optB88-vdW, though it's unlimited at a lower temperature. Only thresholds tell the two apart, so it may still rise in step with the dose. ", "rev-vdW-DF2": 323.0, "r²SCAN+rVV10": 323.0, "optB88-vdW": 848.0}, {"member": "Cu(hfac)(vtms)", "note": "None up to 923 K in RPBE. How much of it would form wasn't calculated. The precursor's carbon has no sink in the model's main runs, so any that stays shuts the face, and limits the growth by assumption. A lack of deposition by the precursor alone, or a window's upper end, is therefore no sign that it's stable. In the other limit, if its carbon can also become graphite with no barrier, which may be too easy, the precursor alone still stops up to 650 °C in rev-vdW-DF2. Other residues, or fragments that don't reach bare C, can still shut the face, so that is no sign of stability either.", "optB88-vdW": 848.0}, {"member": "Cu(hfac)2", "note": "None up to 923 K in RPBE. How much of it would form wasn't calculated. As the precursor lands, a ligand already lets go of much of its hold on the metal, so its binding includes that, and its first barriers aren't those of the whole molecule. Whether a search finds such a form is partly chance, and can make similar precursors' binding differ by over 2 eV. The precursor's carbon has no sink in the model's main runs, so any that stays shuts the face, and limits the growth by assumption. A lack of deposition by the precursor alone, or a window's upper end, is therefore no sign that it's stable. In the other limit, if its carbon can also become graphite with no barrier, which may be too easy, the precursor alone still stops up to 650 °C in rev-vdW-DF2. Other residues, or fragments that don't reach bare C, can still shut the face, so that is no sign of stability either.", "optB88-vdW": 848.0}, {"member": "[Cu(Me-amd)]2", "note": "With shared crowding, 423 K. The cycles already deposit from 373 K in optB88-vdW (solid Cu3N), and only the favouring of that solid keeps this from counting. How much of it would form wasn't calculated. As the precursor lands, a ligand already lets go of much of its hold on the metal, so its binding includes that, and its first barriers aren't those of the whole molecule. Whether a search finds such a form is partly chance, and can make similar precursors' binding differ by over 2 eV. The precursor's carbon has no sink in the model's main runs, so any that stays shuts the face, and limits the growth by assumption. A lack of deposition by the precursor alone, or a window's upper end, is therefore no sign that it's stable. In the other limit, if its carbon can also become graphite with no barrier, which may be too easy, the precursor alone first goes on depositing at 125 °C in rev-vdW-DF2. Only bare C atoms and chains become graphite, so any other fragments can jam the face, and delay that by over 100 K.", "rev-vdW-DF2": 398.0, "r²SCAN+rVV10": 348.0, "optB88-vdW": 398.0}, {"member": "[Cu(iPr-amd)]2", "note": "None up to 923 K in RPBE. Perhaps lower in rev-vdW-DF2, r²SCAN+rVV10 and optB88-vdW. With shared crowding, 348 K. The cycles already deposit from 923 K in RPBE (solid C), and only the favouring of that solid keeps this from counting. How much of it would form wasn't calculated. As the precursor lands, a ligand already lets go of much of its hold on the metal, so its binding includes that, and its first barriers aren't those of the whole molecule. Whether a search finds such a form is partly chance, and can make similar precursors' binding differ by over 2 eV. The precursor's carbon has no sink in the model's main runs, so any that stays shuts the face, and limits the growth by assumption. A lack of deposition by the precursor alone, or a window's upper end, is therefore no sign that it's stable. In the other limit, if its carbon can also become graphite with no barrier, which may be too easy, the precursor alone first goes on depositing at 50 °C in rev-vdW-DF2. Only bare C atoms and chains become graphite, so any other fragments can jam the face, and delay that by over 100 K.", "rev-vdW-DF2": 323.0, "r²SCAN+rVV10": 323.0, "optB88-vdW": 323.0}, {"member": "[CuCl]3", "note": "None up to 923 K in RPBE. For this halide the functionals may err downhill. rev-vdW-DF2's enthalpy of 1/4 [CuCl]4(g) → Cu(s) + 1/2 Cl2(g) at 25 °C is 0.72 eV, 28% under ωB97M-V's 1.00 (which uses the metal's measured sublimation), and optB88-vdW's is near it. So their growth, above all by the precursor alone, may be false or begin too cold. In rev-vdW-DF2 CuCl's dose is over 10,000 times its vapour pressure at 50 °C, so it would probably just condense there. The model doesn't let it, so any growth there may be false.", "rev-vdW-DF2": 548.0, "r²SCAN+rVV10": 573.0, "optB88-vdW": 548.0}, {"member": "[CuI]3", "note": "For this halide the functionals may err downhill. rev-vdW-DF2's enthalpy of 1/4 [CuI]4(g) → Cu(s) + 1/2 I2(g) at 25 °C is 0.16 eV, 62% under ωB97M-V's 0.42 (which uses the metal's measured sublimation), and optB88-vdW's is near it. So their growth, above all by the precursor alone, may be false or begin too cold. In rev-vdW-DF2 CuI's dose is over 10,000 times its vapour pressure at 50 to 175 °C, so it would probably just condense there. The model doesn't let it, so any growth there may be false.", "rev-vdW-DF2": 573.0, "r²SCAN+rVV10": 648.0, "optB88-vdW": 573.0, "RPBE": 548.0}]}, {"quantity": "the lowest temperature at which the precursor by itself goes on depositing its metal, or a carbide, nitride, oxide or phosphide of it, in K", "methods_and_checks": ["Our own mean-field simulations of thermal ALD on one face of the film, every 25 °C from 50 to 650 °C, with rate constants from plane-wave DFT: rev-vdW-DF2's structures and vibrations, and each functional's single points. Doses are 10 Pa of the precursor for 2 s and 100 Pa of each co-reactant for 10 s. optB88-vdW is close kin to rev-vdW-DF2, and RPBE has no dispersion, which can give a molecule a false barrier to landing. The model has only the film's own surface and buries free carbon only where a quantity says so, so it can miss the decomposition that ends a real window. It assumes that by-products never return, so that an uphill cycle can run, that a dose of Si or B limits itself, and that just one layer of a compound film can react in a cycle, and mixes freely. It also assumes that H and a co-reactant's own species don't crowd the precursor's, though in DFT's layers they do. Many windows rest on that, so a note gives rev-vdW-DF2's value with shared crowding where it differs. Each cycle has its own list of steps, whose choice can change a carbon-bearing precursor's growth hundreds of times, and decide whether there is any. A full layer can jam, since a step's products need their whole size in it, which can give a false lack of growth. Growth can be very sensitive to those sizes: making one residue 7% smaller cut one cycle's a hundredfold, and giving fragments that differ only in H their own sizes, in place of one, moved some onsets by over 200 K, in several functionals alike. Growth counts as the film's where it's near its composition, the precursor doesn't go on depositing with its residues, and no one foreign solid stays favoured, with over one atom a nm² of its foreign elements on the face, through all the doses (in unlimited growth, the precursor's) of the last cycle, or of most of the last ones where they swing. One usually is after some dose, so a real film may be impure. Growth doesn't count as self-limited where a longer dose of the precursor, or of a co-reactant with Al or Zn, was found to raise the deposit steeply, to several layers. All four functionals put every checked deposition from a halide, a carbonyl or RuO4 too far uphill, by about half of its enthalpy's mean size, so a lack of growth, or etching, may be false even where they agree. This model missed our pass mark against published processes (70% of each outcome right, and temperatures within 50 K, better than guessing their median and 75% in order). So did an earlier version, whose cases guided its changes. It ran at its own doses, on flat faces, and is fitted to no case, but wasn't built blind to any. Growth counted, self-limited or not, at any temperature that the paper tried, unless one foreign solid stayed favoured. The figures are rev-vdW-DF2's. Its new cases are too few for a pass. Of 6 processes that grew the metal, it grew it in 3, but all of those are just old cases with one more dose. In 6 that grew an oxide or a nitride, it grew no metal, but nothing else either. For 7 precursors, its temperatures of decomposition were a mean 219 K from the published ones (42% of the absolute temperature; +162 K with its sign), or 120 K (23%; +40 K) if their carbon can become graphite, against 85 K for guessing their median. Many of the published ones are only upper bounds, and one is disputed. On the old cases, which are no test of the changes, it grew the metal in 19 of the 24 that did (RPBE in 4, and rev-vdW-DF2 in 2 if every adsorbate crowds every other), and wrongly in 3 of the 11 that didn't. It was off by 78 K (16%; +58 K) in 18 lowest reported temperatures of growth, against 47 K for guessing, and by 267 K (50%; +255 K) in 8 of decomposition, or 126 K (24%; +37 K) with graphite, against 86 K. Temperatures outside 50 to 650 °C count as those ends, and without graphite 9 of the 15 precursors didn't decompose below 650 °C. Most of the processes that grew the metal burn the ligands of Ru, Rh or Ir, and none confirms the model's growth from a chloride, or of a silicide or an aluminide. The model also missed our pass mark on published processes for Co, Cu, Ni, Pt, W and four nitrides, with no silicide or aluminide among them. They were listed beforehand, but the model was then changed after runs on closely related cycles, and a few weren't calculated. In rev-vdW-DF2 it grew the metal in 13 of 15 that did (7 if every adsorbate crowds every other, and 4 in RPBE), though two of those were only a Cu precursor's own decomposition. The count stayed at 13 until more of nitrogen's steps were added, which made it 14, but that came after these results had been seen, so the gain is no test. It grew the metal in just 2 of 12 more that had been set aside as poorer tests. It grew a conducting nitride in 2 of 10 that did, and only from 450 °C. Of 28 that gave an oxide, another nitride or nothing, it wrongly grew the conductor in 11 (4 with that crowding), and nothing in 14. With O₂ or O₃ as the only co-reactant, all 12 processes of Co, Cu, Ni and W really gave oxides, but it gave the metal in 7. It was off by a mean 122 K (23% of the absolute temperature; +89 K with its sign) in 11 lowest reported temperatures of growth, most of all on the nitrides, against 79 K for guessing their median. In 11 temperatures of decomposition, many only bounds and none on Cu or Ni, it was off by 264 K (51%; +264 K), or 135 K (26%; +84 K) with graphite, against 66 K. Those figures count as 650 °C the 2 that didn't grow below that, and the 7 that didn't decompose (1 with graphite)."], "members": [{"member": "Cu(P(CH3)3)(acac)", "note": "No temperature can be given in RPBE. Perhaps lower in rev-vdW-DF2, r²SCAN+rVV10 and optB88-vdW. The precursor's carbon has no sink in the model's main runs, so any that stays shuts the face, and limits the growth by assumption. A lack of deposition by the precursor alone, or a window's upper end, is therefore no sign that it's stable. In the other limit, if its carbon can also become graphite with no barrier, which may be too easy, the precursor alone first goes on depositing at 50 °C in rev-vdW-DF2. Only bare C atoms and chains become graphite, so any other fragments can jam the face, and delay that by over 100 K.", "rev-vdW-DF2": 323.0, "r²SCAN+rVV10": 323.0, "optB88-vdW": 323.0}, {"member": "Cu(P(CH3)3)Cp", "note": "No temperature can be given in rev-vdW-DF2, r²SCAN+rVV10, optB88-vdW and RPBE. As the precursor lands, a ligand already lets go of much of its hold on the metal, so its binding includes that, and its first barriers aren't those of the whole molecule. Whether a search finds such a form is partly chance, and can make similar precursors' binding differ by over 2 eV. The precursor's carbon has no sink in the model's main runs, so any that stays shuts the face, and limits the growth by assumption. A lack of deposition by the precursor alone, or a window's upper end, is therefore no sign that it's stable. In the other limit, if its carbon can also become graphite with no barrier, which may be too easy, the precursor alone first goes on depositing at 400 °C in rev-vdW-DF2. Only bare C atoms and chains become graphite, so any other fragments can jam the face, and delay that by over 100 K."}, {"member": "Cu(acac)2", "note": "No temperature can be given in RPBE. With shared crowding, none. As the precursor lands, a ligand already lets go of much of its hold on the metal, so its binding includes that, and its first barriers aren't those of the whole molecule. Whether a search finds such a form is partly chance, and can make similar precursors' binding differ by over 2 eV. The precursor's carbon has no sink in the model's main runs, so any that stays shuts the face, and limits the growth by assumption. A lack of deposition by the precursor alone, or a window's upper end, is therefore no sign that it's stable. In the other limit, if its carbon can also become graphite with no barrier, which may be too easy, the precursor alone first goes on depositing at 450 °C in rev-vdW-DF2. Only bare C atoms and chains become graphite, so any other fragments can jam the face, and delay that by over 100 K.", "rev-vdW-DF2": 923.0, "r²SCAN+rVV10": 923.0, "optB88-vdW": 923.0}, {"member": "Cu(dmap)2", "note": "No temperature can be given in RPBE. Perhaps lower in rev-vdW-DF2, r²SCAN+rVV10 and optB88-vdW. Published ALD with this precursor runs at 80 to 175 °C, so any deposition by itself there, and the unlimited growth that follows from it, are probably false. As the precursor lands, a ligand already lets go of much of its hold on the metal, so its binding includes that, and its first barriers aren't those of the whole molecule. Whether a search finds such a form is partly chance, and can make similar precursors' binding differ by over 2 eV. The precursor's carbon has no sink in the model's main runs, so any that stays shuts the face, and limits the growth by assumption. A lack of deposition by the precursor alone, or a window's upper end, is therefore no sign that it's stable. In the other limit, if its carbon can also become graphite with no barrier, which may be too easy, the precursor alone first goes on depositing at 50 °C in rev-vdW-DF2. Only bare C atoms and chains become graphite, so any other fragments can jam the face, and delay that by over 100 K.", "rev-vdW-DF2": 323.0, "r²SCAN+rVV10": 323.0, "optB88-vdW": 323.0}, {"member": "Cu(hfac)(cod)", "note": "No temperature can be given in RPBE. Perhaps lower in rev-vdW-DF2, r²SCAN+rVV10 and optB88-vdW. As the precursor lands, a ligand already lets go of much of its hold on the metal, so its binding includes that, and its first barriers aren't those of the whole molecule. Whether a search finds such a form is partly chance, and can make similar precursors' binding differ by over 2 eV. The precursor's carbon has no sink in the model's main runs, so any that stays shuts the face, and limits the growth by assumption. A lack of deposition by the precursor alone, or a window's upper end, is therefore no sign that it's stable. In the other limit, if its carbon can also become graphite with no barrier, which may be too easy, the precursor alone first goes on depositing at 50 °C in rev-vdW-DF2. Only bare C atoms and chains become graphite, so any other fragments can jam the face, and delay that by over 100 K.", "rev-vdW-DF2": 323.0, "r²SCAN+rVV10": 323.0, "optB88-vdW": 323.0}, {"member": "Cu(hfac)(vtms)", "note": "No temperature can be given in rev-vdW-DF2, r²SCAN+rVV10, optB88-vdW and RPBE. The precursor's carbon has no sink in the model's main runs, so any that stays shuts the face, and limits the growth by assumption. A lack of deposition by the precursor alone, or a window's upper end, is therefore no sign that it's stable. In the other limit, if its carbon can also become graphite with no barrier, which may be too easy, the precursor alone still stops up to 650 °C in rev-vdW-DF2. Other residues, or fragments that don't reach bare C, can still shut the face, so that is no sign of stability either."}, {"member": "Cu(hfac)2", "note": "No temperature can be given in rev-vdW-DF2, r²SCAN+rVV10, optB88-vdW and RPBE. As the precursor lands, a ligand already lets go of much of its hold on the metal, so its binding includes that, and its first barriers aren't those of the whole molecule. Whether a search finds such a form is partly chance, and can make similar precursors' binding differ by over 2 eV. The precursor's carbon has no sink in the model's main runs, so any that stays shuts the face, and limits the growth by assumption. A lack of deposition by the precursor alone, or a window's upper end, is therefore no sign that it's stable. In the other limit, if its carbon can also become graphite with no barrier, which may be too easy, the precursor alone still stops up to 650 °C in rev-vdW-DF2. Other residues, or fragments that don't reach bare C, can still shut the face, so that is no sign of stability either."}, {"member": "[Cu(Me-amd)]2", "note": "As the precursor lands, a ligand already lets go of much of its hold on the metal, so its binding includes that, and its first barriers aren't those of the whole molecule. Whether a search finds such a form is partly chance, and can make similar precursors' binding differ by over 2 eV. The precursor's carbon has no sink in the model's main runs, so any that stays shuts the face, and limits the growth by assumption. A lack of deposition by the precursor alone, or a window's upper end, is therefore no sign that it's stable. In the other limit, if its carbon can also become graphite with no barrier, which may be too easy, the precursor alone first goes on depositing at 125 °C in rev-vdW-DF2. Only bare C atoms and chains become graphite, so any other fragments can jam the face, and delay that by over 100 K.", "rev-vdW-DF2": 398.0, "r²SCAN+rVV10": 348.0, "optB88-vdW": 398.0}, {"member": "[Cu(iPr-amd)]2", "note": "No temperature can be given in RPBE. Perhaps lower in rev-vdW-DF2, r²SCAN+rVV10 and optB88-vdW. As the precursor lands, a ligand already lets go of much of its hold on the metal, so its binding includes that, and its first barriers aren't those of the whole molecule. Whether a search finds such a form is partly chance, and can make similar precursors' binding differ by over 2 eV. The precursor's carbon has no sink in the model's main runs, so any that stays shuts the face, and limits the growth by assumption. A lack of deposition by the precursor alone, or a window's upper end, is therefore no sign that it's stable. In the other limit, if its carbon can also become graphite with no barrier, which may be too easy, the precursor alone first goes on depositing at 50 °C in rev-vdW-DF2. Only bare C atoms and chains become graphite, so any other fragments can jam the face, and delay that by over 100 K.", "rev-vdW-DF2": 323.0, "r²SCAN+rVV10": 323.0, "optB88-vdW": 323.0}, {"member": "[CuCl]3", "note": "None up to 923 K in RPBE. For this halide the functionals may err downhill. rev-vdW-DF2's enthalpy of 1/4 [CuCl]4(g) → Cu(s) + 1/2 Cl2(g) at 25 °C is 0.72 eV, 28% under ωB97M-V's 1.00 (which uses the metal's measured sublimation), and optB88-vdW's is near it. So their growth, above all by the precursor alone, may be false or begin too cold. In rev-vdW-DF2 CuCl's dose is over 10,000 times its vapour pressure at 50 °C, so it would probably just condense there. The model doesn't let it, so any growth there may be false.", "rev-vdW-DF2": 773.0}, {"member": "[CuI]3", "note": "For this halide the functionals may err downhill. rev-vdW-DF2's enthalpy of 1/4 [CuI]4(g) → Cu(s) + 1/2 I2(g) at 25 °C is 0.16 eV, 62% under ωB97M-V's 0.42 (which uses the metal's measured sublimation), and optB88-vdW's is near it. So their growth, above all by the precursor alone, may be false or begin too cold. In rev-vdW-DF2 CuI's dose is over 10,000 times its vapour pressure at 50 to 175 °C, so it would probably just condense there. The model doesn't let it, so any growth there may be false.", "rev-vdW-DF2": 598.0, "r²SCAN+rVV10": 673.0, "optB88-vdW": 598.0, "RPBE": 548.0}]}, {"quantity": "the lowest temperature at which one dose of the precursor by itself leaves a C atom a nm² in broken ligands, in K", "methods_and_checks": ["Our own mean-field simulations of thermal ALD on one face of the film, every 25 °C from 50 to 650 °C, with rate constants from plane-wave DFT: rev-vdW-DF2's structures and vibrations, and each functional's single points. Doses are 10 Pa of the precursor for 2 s and 100 Pa of each co-reactant for 10 s. optB88-vdW is close kin to rev-vdW-DF2, and RPBE has no dispersion, which can give a molecule a false barrier to landing. The model has only the film's own surface and buries free carbon only where a quantity says so, so it can miss the decomposition that ends a real window. It assumes that by-products never return, so that an uphill cycle can run, that a dose of Si or B limits itself, and that just one layer of a compound film can react in a cycle, and mixes freely. It also assumes that H and a co-reactant's own species don't crowd the precursor's, though in DFT's layers they do. Many windows rest on that, so a note gives rev-vdW-DF2's value with shared crowding where it differs. Each cycle has its own list of steps, whose choice can change a carbon-bearing precursor's growth hundreds of times, and decide whether there is any. A full layer can jam, since a step's products need their whole size in it, which can give a false lack of growth. Growth can be very sensitive to those sizes: making one residue 7% smaller cut one cycle's a hundredfold, and giving fragments that differ only in H their own sizes, in place of one, moved some onsets by over 200 K, in several functionals alike. Growth counts as the film's where it's near its composition, the precursor doesn't go on depositing with its residues, and no one foreign solid stays favoured, with over one atom a nm² of its foreign elements on the face, through all the doses (in unlimited growth, the precursor's) of the last cycle, or of most of the last ones where they swing. One usually is after some dose, so a real film may be impure. Growth doesn't count as self-limited where a longer dose of the precursor, or of a co-reactant with Al or Zn, was found to raise the deposit steeply, to several layers. All four functionals put every checked deposition from a halide, a carbonyl or RuO4 too far uphill, by about half of its enthalpy's mean size, so a lack of growth, or etching, may be false even where they agree. This model missed our pass mark against published processes (70% of each outcome right, and temperatures within 50 K, better than guessing their median and 75% in order). So did an earlier version, whose cases guided its changes. It ran at its own doses, on flat faces, and is fitted to no case, but wasn't built blind to any. Growth counted, self-limited or not, at any temperature that the paper tried, unless one foreign solid stayed favoured. The figures are rev-vdW-DF2's. Its new cases are too few for a pass. Of 6 processes that grew the metal, it grew it in 3, but all of those are just old cases with one more dose. In 6 that grew an oxide or a nitride, it grew no metal, but nothing else either. For 7 precursors, its temperatures of decomposition were a mean 219 K from the published ones (42% of the absolute temperature; +162 K with its sign), or 120 K (23%; +40 K) if their carbon can become graphite, against 85 K for guessing their median. Many of the published ones are only upper bounds, and one is disputed. On the old cases, which are no test of the changes, it grew the metal in 19 of the 24 that did (RPBE in 4, and rev-vdW-DF2 in 2 if every adsorbate crowds every other), and wrongly in 3 of the 11 that didn't. It was off by 78 K (16%; +58 K) in 18 lowest reported temperatures of growth, against 47 K for guessing, and by 267 K (50%; +255 K) in 8 of decomposition, or 126 K (24%; +37 K) with graphite, against 86 K. Temperatures outside 50 to 650 °C count as those ends, and without graphite 9 of the 15 precursors didn't decompose below 650 °C. Most of the processes that grew the metal burn the ligands of Ru, Rh or Ir, and none confirms the model's growth from a chloride, or of a silicide or an aluminide. The model also missed our pass mark on published processes for Co, Cu, Ni, Pt, W and four nitrides, with no silicide or aluminide among them. They were listed beforehand, but the model was then changed after runs on closely related cycles, and a few weren't calculated. In rev-vdW-DF2 it grew the metal in 13 of 15 that did (7 if every adsorbate crowds every other, and 4 in RPBE), though two of those were only a Cu precursor's own decomposition. The count stayed at 13 until more of nitrogen's steps were added, which made it 14, but that came after these results had been seen, so the gain is no test. It grew the metal in just 2 of 12 more that had been set aside as poorer tests. It grew a conducting nitride in 2 of 10 that did, and only from 450 °C. Of 28 that gave an oxide, another nitride or nothing, it wrongly grew the conductor in 11 (4 with that crowding), and nothing in 14. With O₂ or O₃ as the only co-reactant, all 12 processes of Co, Cu, Ni and W really gave oxides, but it gave the metal in 7. It was off by a mean 122 K (23% of the absolute temperature; +89 K with its sign) in 11 lowest reported temperatures of growth, most of all on the nitrides, against 79 K for guessing their median. In 11 temperatures of decomposition, many only bounds and none on Cu or Ni, it was off by 264 K (51%; +264 K), or 135 K (26%; +84 K) with graphite, against 66 K. Those figures count as 650 °C the 2 that didn't grow below that, and the 7 that didn't decompose (1 with graphite)."], "members": [{"member": "Cu(P(CH3)3)(acac)", "note": "None up to 923 K in RPBE. Perhaps lower in r²SCAN+rVV10. The precursor's carbon has no sink in the model's main runs, so any that stays shuts the face, and limits the growth by assumption. A lack of deposition by the precursor alone, or a window's upper end, is therefore no sign that it's stable. In the other limit, if its carbon can also become graphite with no barrier, which may be too easy, the precursor alone first goes on depositing at 50 °C in rev-vdW-DF2. Only bare C atoms and chains become graphite, so any other fragments can jam the face, and delay that by over 100 K.", "rev-vdW-DF2": 398.0, "r²SCAN+rVV10": 323.0, "optB88-vdW": 448.0}, {"member": "Cu(P(CH3)3)Cp", "note": "None up to 923 K in RPBE. With shared crowding, 623 K. As the precursor lands, a ligand already lets go of much of its hold on the metal, so its binding includes that, and its first barriers aren't those of the whole molecule. Whether a search finds such a form is partly chance, and can make similar precursors' binding differ by over 2 eV. The precursor's carbon has no sink in the model's main runs, so any that stays shuts the face, and limits the growth by assumption. A lack of deposition by the precursor alone, or a window's upper end, is therefore no sign that it's stable. In the other limit, if its carbon can also become graphite with no barrier, which may be too easy, the precursor alone first goes on depositing at 400 °C in rev-vdW-DF2. Only bare C atoms and chains become graphite, so any other fragments can jam the face, and delay that by over 100 K.", "rev-vdW-DF2": 598.0, "r²SCAN+rVV10": 598.0, "optB88-vdW": 623.0}, {"member": "Cu(acac)2", "note": "None up to 923 K in RPBE. Perhaps lower in r²SCAN+rVV10. As the precursor lands, a ligand already lets go of much of its hold on the metal, so its binding includes that, and its first barriers aren't those of the whole molecule. Whether a search finds such a form is partly chance, and can make similar precursors' binding differ by over 2 eV. The precursor's carbon has no sink in the model's main runs, so any that stays shuts the face, and limits the growth by assumption. A lack of deposition by the precursor alone, or a window's upper end, is therefore no sign that it's stable. In the other limit, if its carbon can also become graphite with no barrier, which may be too easy, the precursor alone first goes on depositing at 450 °C in rev-vdW-DF2. Only bare C atoms and chains become graphite, so any other fragments can jam the face, and delay that by over 100 K.", "rev-vdW-DF2": 398.0, "r²SCAN+rVV10": 323.0, "optB88-vdW": 448.0}, {"member": "Cu(dmap)2", "note": "None up to 923 K in rev-vdW-DF2, optB88-vdW and RPBE. Published ALD with this precursor runs at 80 to 175 °C, so any deposition by itself there, and the unlimited growth that follows from it, are probably false. As the precursor lands, a ligand already lets go of much of its hold on the metal, so its binding includes that, and its first barriers aren't those of the whole molecule. Whether a search finds such a form is partly chance, and can make similar precursors' binding differ by over 2 eV. The precursor's carbon has no sink in the model's main runs, so any that stays shuts the face, and limits the growth by assumption. A lack of deposition by the precursor alone, or a window's upper end, is therefore no sign that it's stable. In the other limit, if its carbon can also become graphite with no barrier, which may be too easy, the precursor alone first goes on depositing at 50 °C in rev-vdW-DF2. Only bare C atoms and chains become graphite, so any other fragments can jam the face, and delay that by over 100 K."}, {"member": "Cu(hfac)(cod)", "note": "None up to 923 K in RPBE. As the precursor lands, a ligand already lets go of much of its hold on the metal, so its binding includes that, and its first barriers aren't those of the whole molecule. Whether a search finds such a form is partly chance, and can make similar precursors' binding differ by over 2 eV. The precursor's carbon has no sink in the model's main runs, so any that stays shuts the face, and limits the growth by assumption. A lack of deposition by the precursor alone, or a window's upper end, is therefore no sign that it's stable. In the other limit, if its carbon can also become graphite with no barrier, which may be too easy, the precursor alone first goes on depositing at 50 °C in rev-vdW-DF2. Only bare C atoms and chains become graphite, so any other fragments can jam the face, and delay that by over 100 K.", "rev-vdW-DF2": 373.0, "r²SCAN+rVV10": 348.0, "optB88-vdW": 398.0}, {"member": "Cu(hfac)(vtms)", "note": "None up to 923 K in RPBE. The precursor's carbon has no sink in the model's main runs, so any that stays shuts the face, and limits the growth by assumption. A lack of deposition by the precursor alone, or a window's upper end, is therefore no sign that it's stable. In the other limit, if its carbon can also become graphite with no barrier, which may be too easy, the precursor alone still stops up to 650 °C in rev-vdW-DF2. Other residues, or fragments that don't reach bare C, can still shut the face, so that is no sign of stability either.", "rev-vdW-DF2": 373.0, "r²SCAN+rVV10": 348.0, "optB88-vdW": 398.0}, {"member": "Cu(hfac)2", "note": "None up to 923 K in RPBE. As the precursor lands, a ligand already lets go of much of its hold on the metal, so its binding includes that, and its first barriers aren't those of the whole molecule. Whether a search finds such a form is partly chance, and can make similar precursors' binding differ by over 2 eV. The precursor's carbon has no sink in the model's main runs, so any that stays shuts the face, and limits the growth by assumption. A lack of deposition by the precursor alone, or a window's upper end, is therefore no sign that it's stable. In the other limit, if its carbon can also become graphite with no barrier, which may be too easy, the precursor alone still stops up to 650 °C in rev-vdW-DF2. Other residues, or fragments that don't reach bare C, can still shut the face, so that is no sign of stability either.", "rev-vdW-DF2": 373.0, "r²SCAN+rVV10": 373.0, "optB88-vdW": 398.0}, {"member": "[Cu(Me-amd)]2", "note": "None up to 923 K in RPBE. As the precursor lands, a ligand already lets go of much of its hold on the metal, so its binding includes that, and its first barriers aren't those of the whole molecule. Whether a search finds such a form is partly chance, and can make similar precursors' binding differ by over 2 eV. The precursor's carbon has no sink in the model's main runs, so any that stays shuts the face, and limits the growth by assumption. A lack of deposition by the precursor alone, or a window's upper end, is therefore no sign that it's stable. In the other limit, if its carbon can also become graphite with no barrier, which may be too easy, the precursor alone first goes on depositing at 125 °C in rev-vdW-DF2. Only bare C atoms and chains become graphite, so any other fragments can jam the face, and delay that by over 100 K.", "rev-vdW-DF2": 398.0, "r²SCAN+rVV10": 423.0}, {"member": "[Cu(iPr-amd)]2", "note": "Perhaps lower in rev-vdW-DF2 and r²SCAN+rVV10. As the precursor lands, a ligand already lets go of much of its hold on the metal, so its binding includes that, and its first barriers aren't those of the whole molecule. Whether a search finds such a form is partly chance, and can make similar precursors' binding differ by over 2 eV. The precursor's carbon has no sink in the model's main runs, so any that stays shuts the face, and limits the growth by assumption. A lack of deposition by the precursor alone, or a window's upper end, is therefore no sign that it's stable. In the other limit, if its carbon can also become graphite with no barrier, which may be too easy, the precursor alone first goes on depositing at 50 °C in rev-vdW-DF2. Only bare C atoms and chains become graphite, so any other fragments can jam the face, and delay that by over 100 K.", "rev-vdW-DF2": 323.0, "r²SCAN+rVV10": 323.0, "optB88-vdW": 348.0}]}, {"quantity": "the lowest temperature at which the precursor by itself goes on depositing if its carbon can also become graphite with no barrier, in K", "methods_and_checks": ["Our own mean-field simulations of thermal ALD on one face of the film, every 25 °C from 50 to 650 °C, with rate constants from plane-wave DFT: rev-vdW-DF2's structures and vibrations, and each functional's single points. Doses are 10 Pa of the precursor for 2 s and 100 Pa of each co-reactant for 10 s. optB88-vdW is close kin to rev-vdW-DF2, and RPBE has no dispersion, which can give a molecule a false barrier to landing. The model has only the film's own surface and buries free carbon only where a quantity says so, so it can miss the decomposition that ends a real window. It assumes that by-products never return, so that an uphill cycle can run, that a dose of Si or B limits itself, and that just one layer of a compound film can react in a cycle, and mixes freely. It also assumes that H and a co-reactant's own species don't crowd the precursor's, though in DFT's layers they do. Many windows rest on that, so a note gives rev-vdW-DF2's value with shared crowding where it differs. Each cycle has its own list of steps, whose choice can change a carbon-bearing precursor's growth hundreds of times, and decide whether there is any. A full layer can jam, since a step's products need their whole size in it, which can give a false lack of growth. Growth can be very sensitive to those sizes: making one residue 7% smaller cut one cycle's a hundredfold, and giving fragments that differ only in H their own sizes, in place of one, moved some onsets by over 200 K, in several functionals alike. Growth counts as the film's where it's near its composition, the precursor doesn't go on depositing with its residues, and no one foreign solid stays favoured, with over one atom a nm² of its foreign elements on the face, through all the doses (in unlimited growth, the precursor's) of the last cycle, or of most of the last ones where they swing. One usually is after some dose, so a real film may be impure. Growth doesn't count as self-limited where a longer dose of the precursor, or of a co-reactant with Al or Zn, was found to raise the deposit steeply, to several layers. All four functionals put every checked deposition from a halide, a carbonyl or RuO4 too far uphill, by about half of its enthalpy's mean size, so a lack of growth, or etching, may be false even where they agree. This model missed our pass mark against published processes (70% of each outcome right, and temperatures within 50 K, better than guessing their median and 75% in order). So did an earlier version, whose cases guided its changes. It ran at its own doses, on flat faces, and is fitted to no case, but wasn't built blind to any. Growth counted, self-limited or not, at any temperature that the paper tried, unless one foreign solid stayed favoured. The figures are rev-vdW-DF2's. Its new cases are too few for a pass. Of 6 processes that grew the metal, it grew it in 3, but all of those are just old cases with one more dose. In 6 that grew an oxide or a nitride, it grew no metal, but nothing else either. For 7 precursors, its temperatures of decomposition were a mean 219 K from the published ones (42% of the absolute temperature; +162 K with its sign), or 120 K (23%; +40 K) if their carbon can become graphite, against 85 K for guessing their median. Many of the published ones are only upper bounds, and one is disputed. On the old cases, which are no test of the changes, it grew the metal in 19 of the 24 that did (RPBE in 4, and rev-vdW-DF2 in 2 if every adsorbate crowds every other), and wrongly in 3 of the 11 that didn't. It was off by 78 K (16%; +58 K) in 18 lowest reported temperatures of growth, against 47 K for guessing, and by 267 K (50%; +255 K) in 8 of decomposition, or 126 K (24%; +37 K) with graphite, against 86 K. Temperatures outside 50 to 650 °C count as those ends, and without graphite 9 of the 15 precursors didn't decompose below 650 °C. Most of the processes that grew the metal burn the ligands of Ru, Rh or Ir, and none confirms the model's growth from a chloride, or of a silicide or an aluminide. The model also missed our pass mark on published processes for Co, Cu, Ni, Pt, W and four nitrides, with no silicide or aluminide among them. They were listed beforehand, but the model was then changed after runs on closely related cycles, and a few weren't calculated. In rev-vdW-DF2 it grew the metal in 13 of 15 that did (7 if every adsorbate crowds every other, and 4 in RPBE), though two of those were only a Cu precursor's own decomposition. The count stayed at 13 until more of nitrogen's steps were added, which made it 14, but that came after these results had been seen, so the gain is no test. It grew the metal in just 2 of 12 more that had been set aside as poorer tests. It grew a conducting nitride in 2 of 10 that did, and only from 450 °C. Of 28 that gave an oxide, another nitride or nothing, it wrongly grew the conductor in 11 (4 with that crowding), and nothing in 14. With O₂ or O₃ as the only co-reactant, all 12 processes of Co, Cu, Ni and W really gave oxides, but it gave the metal in 7. It was off by a mean 122 K (23% of the absolute temperature; +89 K with its sign) in 11 lowest reported temperatures of growth, most of all on the nitrides, against 79 K for guessing their median. In 11 temperatures of decomposition, many only bounds and none on Cu or Ni, it was off by 264 K (51%; +264 K), or 135 K (26%; +84 K) with graphite, against 66 K. Those figures count as 650 °C the 2 that didn't grow below that, and the 7 that didn't decompose (1 with graphite)."], "members": [{"member": "Cu(P(CH3)3)(acac)", "note": "No temperature can be given in RPBE. Perhaps lower in rev-vdW-DF2, r²SCAN+rVV10 and optB88-vdW. The precursor's carbon has no sink in the model's main runs, so any that stays shuts the face, and limits the growth by assumption. A lack of deposition by the precursor alone, or a window's upper end, is therefore no sign that it's stable. In the other limit, if its carbon can also become graphite with no barrier, which may be too easy, the precursor alone first goes on depositing at 50 °C in rev-vdW-DF2. Only bare C atoms and chains become graphite, so any other fragments can jam the face, and delay that by over 100 K.", "rev-vdW-DF2": 323.0, "r²SCAN+rVV10": 323.0, "optB88-vdW": 323.0}, {"member": "Cu(P(CH3)3)Cp", "note": "No temperature can be given in RPBE. As the precursor lands, a ligand already lets go of much of its hold on the metal, so its binding includes that, and its first barriers aren't those of the whole molecule. Whether a search finds such a form is partly chance, and can make similar precursors' binding differ by over 2 eV. The precursor's carbon has no sink in the model's main runs, so any that stays shuts the face, and limits the growth by assumption. A lack of deposition by the precursor alone, or a window's upper end, is therefore no sign that it's stable. In the other limit, if its carbon can also become graphite with no barrier, which may be too easy, the precursor alone first goes on depositing at 400 °C in rev-vdW-DF2. Only bare C atoms and chains become graphite, so any other fragments can jam the face, and delay that by over 100 K.", "rev-vdW-DF2": 673.0, "r²SCAN+rVV10": 673.0, "optB88-vdW": 673.0}, {"member": "Cu(acac)2", "note": "No temperature can be given in RPBE. As the precursor lands, a ligand already lets go of much of its hold on the metal, so its binding includes that, and its first barriers aren't those of the whole molecule. Whether a search finds such a form is partly chance, and can make similar precursors' binding differ by over 2 eV. The precursor's carbon has no sink in the model's main runs, so any that stays shuts the face, and limits the growth by assumption. A lack of deposition by the precursor alone, or a window's upper end, is therefore no sign that it's stable. In the other limit, if its carbon can also become graphite with no barrier, which may be too easy, the precursor alone first goes on depositing at 450 °C in rev-vdW-DF2. Only bare C atoms and chains become graphite, so any other fragments can jam the face, and delay that by over 100 K."}, {"member": "Cu(dmap)2", "note": "No temperature can be given in RPBE. Perhaps lower in rev-vdW-DF2, r²SCAN+rVV10 and optB88-vdW. Published ALD with this precursor runs at 80 to 175 °C, so any deposition by itself there, and the unlimited growth that follows from it, are probably false. As the precursor lands, a ligand already lets go of much of its hold on the metal, so its binding includes that, and its first barriers aren't those of the whole molecule. Whether a search finds such a form is partly chance, and can make similar precursors' binding differ by over 2 eV. The precursor's carbon has no sink in the model's main runs, so any that stays shuts the face, and limits the growth by assumption. A lack of deposition by the precursor alone, or a window's upper end, is therefore no sign that it's stable. In the other limit, if its carbon can also become graphite with no barrier, which may be too easy, the precursor alone first goes on depositing at 50 °C in rev-vdW-DF2. Only bare C atoms and chains become graphite, so any other fragments can jam the face, and delay that by over 100 K.", "rev-vdW-DF2": 323.0, "r²SCAN+rVV10": 323.0, "optB88-vdW": 323.0}, {"member": "Cu(hfac)(cod)", "note": "No temperature can be given in RPBE. Perhaps lower in rev-vdW-DF2, r²SCAN+rVV10 and optB88-vdW. As the precursor lands, a ligand already lets go of much of its hold on the metal, so its binding includes that, and its first barriers aren't those of the whole molecule. Whether a search finds such a form is partly chance, and can make similar precursors' binding differ by over 2 eV. The precursor's carbon has no sink in the model's main runs, so any that stays shuts the face, and limits the growth by assumption. A lack of deposition by the precursor alone, or a window's upper end, is therefore no sign that it's stable. In the other limit, if its carbon can also become graphite with no barrier, which may be too easy, the precursor alone first goes on depositing at 50 °C in rev-vdW-DF2. Only bare C atoms and chains become graphite, so any other fragments can jam the face, and delay that by over 100 K.", "rev-vdW-DF2": 323.0, "r²SCAN+rVV10": 323.0, "optB88-vdW": 323.0}, {"member": "Cu(hfac)(vtms)", "note": "No temperature can be given in rev-vdW-DF2, r²SCAN+rVV10, optB88-vdW and RPBE. The precursor's carbon has no sink in the model's main runs, so any that stays shuts the face, and limits the growth by assumption. A lack of deposition by the precursor alone, or a window's upper end, is therefore no sign that it's stable. In the other limit, if its carbon can also become graphite with no barrier, which may be too easy, the precursor alone still stops up to 650 °C in rev-vdW-DF2. Other residues, or fragments that don't reach bare C, can still shut the face, so that is no sign of stability either."}, {"member": "Cu(hfac)2", "note": "No temperature can be given in rev-vdW-DF2, r²SCAN+rVV10, optB88-vdW and RPBE. As the precursor lands, a ligand already lets go of much of its hold on the metal, so its binding includes that, and its first barriers aren't those of the whole molecule. Whether a search finds such a form is partly chance, and can make similar precursors' binding differ by over 2 eV. The precursor's carbon has no sink in the model's main runs, so any that stays shuts the face, and limits the growth by assumption. A lack of deposition by the precursor alone, or a window's upper end, is therefore no sign that it's stable. In the other limit, if its carbon can also become graphite with no barrier, which may be too easy, the precursor alone still stops up to 650 °C in rev-vdW-DF2. Other residues, or fragments that don't reach bare C, can still shut the face, so that is no sign of stability either."}, {"member": "[Cu(Me-amd)]2", "note": "As the precursor lands, a ligand already lets go of much of its hold on the metal, so its binding includes that, and its first barriers aren't those of the whole molecule. Whether a search finds such a form is partly chance, and can make similar precursors' binding differ by over 2 eV. The precursor's carbon has no sink in the model's main runs, so any that stays shuts the face, and limits the growth by assumption. A lack of deposition by the precursor alone, or a window's upper end, is therefore no sign that it's stable. In the other limit, if its carbon can also become graphite with no barrier, which may be too easy, the precursor alone first goes on depositing at 125 °C in rev-vdW-DF2. Only bare C atoms and chains become graphite, so any other fragments can jam the face, and delay that by over 100 K.", "rev-vdW-DF2": 398.0, "r²SCAN+rVV10": 348.0, "optB88-vdW": 398.0}, {"member": "[Cu(iPr-amd)]2", "note": "No temperature can be given in RPBE. Perhaps lower in rev-vdW-DF2, r²SCAN+rVV10 and optB88-vdW. As the precursor lands, a ligand already lets go of much of its hold on the metal, so its binding includes that, and its first barriers aren't those of the whole molecule. Whether a search finds such a form is partly chance, and can make similar precursors' binding differ by over 2 eV. The precursor's carbon has no sink in the model's main runs, so any that stays shuts the face, and limits the growth by assumption. A lack of deposition by the precursor alone, or a window's upper end, is therefore no sign that it's stable. In the other limit, if its carbon can also become graphite with no barrier, which may be too easy, the precursor alone first goes on depositing at 50 °C in rev-vdW-DF2. Only bare C atoms and chains become graphite, so any other fragments can jam the face, and delay that by over 100 K.", "rev-vdW-DF2": 323.0, "r²SCAN+rVV10": 323.0, "optB88-vdW": 323.0}]}, {"quantity": "the width of the film's window of self-limited growth up to 400 °C, in K (25 for each temperature in it)", "methods_and_checks": ["Our own mean-field simulations of thermal ALD on one face of the film, every 25 °C from 50 to 650 °C, with rate constants from plane-wave DFT: rev-vdW-DF2's structures and vibrations, and each functional's single points. Doses are 10 Pa of the precursor for 2 s and 100 Pa of each co-reactant for 10 s. optB88-vdW is close kin to rev-vdW-DF2, and RPBE has no dispersion, which can give a molecule a false barrier to landing. The model has only the film's own surface and buries free carbon only where a quantity says so, so it can miss the decomposition that ends a real window. It assumes that by-products never return, so that an uphill cycle can run, that a dose of Si or B limits itself, and that just one layer of a compound film can react in a cycle, and mixes freely. It also assumes that H and a co-reactant's own species don't crowd the precursor's, though in DFT's layers they do. Many windows rest on that, so a note gives rev-vdW-DF2's value with shared crowding where it differs. Each cycle has its own list of steps, whose choice can change a carbon-bearing precursor's growth hundreds of times, and decide whether there is any. A full layer can jam, since a step's products need their whole size in it, which can give a false lack of growth. Growth can be very sensitive to those sizes: making one residue 7% smaller cut one cycle's a hundredfold, and giving fragments that differ only in H their own sizes, in place of one, moved some onsets by over 200 K, in several functionals alike. Growth counts as the film's where it's near its composition, the precursor doesn't go on depositing with its residues, and no one foreign solid stays favoured, with over one atom a nm² of its foreign elements on the face, through all the doses (in unlimited growth, the precursor's) of the last cycle, or of most of the last ones where they swing. One usually is after some dose, so a real film may be impure. Growth doesn't count as self-limited where a longer dose of the precursor, or of a co-reactant with Al or Zn, was found to raise the deposit steeply, to several layers. All four functionals put every checked deposition from a halide, a carbonyl or RuO4 too far uphill, by about half of its enthalpy's mean size, so a lack of growth, or etching, may be false even where they agree. This model missed our pass mark against published processes (70% of each outcome right, and temperatures within 50 K, better than guessing their median and 75% in order). So did an earlier version, whose cases guided its changes. It ran at its own doses, on flat faces, and is fitted to no case, but wasn't built blind to any. Growth counted, self-limited or not, at any temperature that the paper tried, unless one foreign solid stayed favoured. The figures are rev-vdW-DF2's. Its new cases are too few for a pass. Of 6 processes that grew the metal, it grew it in 3, but all of those are just old cases with one more dose. In 6 that grew an oxide or a nitride, it grew no metal, but nothing else either. For 7 precursors, its temperatures of decomposition were a mean 219 K from the published ones (42% of the absolute temperature; +162 K with its sign), or 120 K (23%; +40 K) if their carbon can become graphite, against 85 K for guessing their median. Many of the published ones are only upper bounds, and one is disputed. On the old cases, which are no test of the changes, it grew the metal in 19 of the 24 that did (RPBE in 4, and rev-vdW-DF2 in 2 if every adsorbate crowds every other), and wrongly in 3 of the 11 that didn't. It was off by 78 K (16%; +58 K) in 18 lowest reported temperatures of growth, against 47 K for guessing, and by 267 K (50%; +255 K) in 8 of decomposition, or 126 K (24%; +37 K) with graphite, against 86 K. Temperatures outside 50 to 650 °C count as those ends, and without graphite 9 of the 15 precursors didn't decompose below 650 °C. Most of the processes that grew the metal burn the ligands of Ru, Rh or Ir, and none confirms the model's growth from a chloride, or of a silicide or an aluminide. The model also missed our pass mark on published processes for Co, Cu, Ni, Pt, W and four nitrides, with no silicide or aluminide among them. They were listed beforehand, but the model was then changed after runs on closely related cycles, and a few weren't calculated. In rev-vdW-DF2 it grew the metal in 13 of 15 that did (7 if every adsorbate crowds every other, and 4 in RPBE), though two of those were only a Cu precursor's own decomposition. The count stayed at 13 until more of nitrogen's steps were added, which made it 14, but that came after these results had been seen, so the gain is no test. It grew the metal in just 2 of 12 more that had been set aside as poorer tests. It grew a conducting nitride in 2 of 10 that did, and only from 450 °C. Of 28 that gave an oxide, another nitride or nothing, it wrongly grew the conductor in 11 (4 with that crowding), and nothing in 14. With O₂ or O₃ as the only co-reactant, all 12 processes of Co, Cu, Ni and W really gave oxides, but it gave the metal in 7. It was off by a mean 122 K (23% of the absolute temperature; +89 K with its sign) in 11 lowest reported temperatures of growth, most of all on the nitrides, against 79 K for guessing their median. In 11 temperatures of decomposition, many only bounds and none on Cu or Ni, it was off by 264 K (51%; +264 K), or 135 K (26%; +84 K) with graphite, against 66 K. Those figures count as 650 °C the 2 that didn't grow below that, and the 7 that didn't decompose (1 with graphite)."], "members": [{"member": "Cu(P(CH3)3)(acac)", "note": "With shared crowding, 25 K. The precursor's carbon has no sink in the model's main runs, so any that stays shuts the face, and limits the growth by assumption. A lack of deposition by the precursor alone, or a window's upper end, is therefore no sign that it's stable. In the other limit, if its carbon can also become graphite with no barrier, which may be too easy, the precursor alone first goes on depositing at 50 °C in rev-vdW-DF2. Only bare C atoms and chains become graphite, so any other fragments can jam the face, and delay that by over 100 K. Growth counts as self-limited at 200 and 450 to 625 °C in rev-vdW-DF2; 200 to 325 and 450 to 650 °C in r²SCAN+rVV10; 175 and 500 to 600 °C in optB88-vdW, though it's unlimited at a lower temperature. Only thresholds tell the two apart, so it may still rise in step with the dose.", "rev-vdW-DF2": 0.0, "r²SCAN+rVV10": 0.0, "optB88-vdW": 25.0, "RPBE": 0.0}, {"member": "Cu(P(CH3)3)Cp", "note": "With shared crowding, 25 K. At 375 °C rev-vdW-DF2 favours solid C after Cu(P(CH3)3)Cp, by 1.42 eV an atom. The model keeps such atoms on top, for another dose to remove, so a real film may be less pure, or that solid. As the precursor lands, a ligand already lets go of much of its hold on the metal, so its binding includes that, and its first barriers aren't those of the whole molecule. Whether a search finds such a form is partly chance, and can make similar precursors' binding differ by over 2 eV. The precursor's carbon has no sink in the model's main runs, so any that stays shuts the face, and limits the growth by assumption. A lack of deposition by the precursor alone, or a window's upper end, is therefore no sign that it's stable. In the other limit, if its carbon can also become graphite with no barrier, which may be too easy, the precursor alone first goes on depositing at 400 °C in rev-vdW-DF2. Only bare C atoms and chains become graphite, so any other fragments can jam the face, and delay that by over 100 K.", "rev-vdW-DF2": 100.0, "r²SCAN+rVV10": 50.0, "optB88-vdW": 25.0, "RPBE": 0.0}, {"member": "Cu(acac)2", "note": "At 375 °C rev-vdW-DF2 favours solid C after Cu(acac)2, by 1.02 eV an atom. The model keeps such atoms on top, for another dose to remove, so a real film may be less pure, or that solid. As the precursor lands, a ligand already lets go of much of its hold on the metal, so its binding includes that, and its first barriers aren't those of the whole molecule. Whether a search finds such a form is partly chance, and can make similar precursors' binding differ by over 2 eV. The precursor's carbon has no sink in the model's main runs, so any that stays shuts the face, and limits the growth by assumption. A lack of deposition by the precursor alone, or a window's upper end, is therefore no sign that it's stable. In the other limit, if its carbon can also become graphite with no barrier, which may be too easy, the precursor alone first goes on depositing at 450 °C in rev-vdW-DF2. Only bare C atoms and chains become graphite, so any other fragments can jam the face, and delay that by over 100 K.", "rev-vdW-DF2": 75.0, "r²SCAN+rVV10": 50.0, "optB88-vdW": 50.0, "RPBE": 0.0}, {"member": "Cu(dmap)2", "note": "Published ALD with this precursor runs at 80 to 175 °C, so any deposition by itself there, and the unlimited growth that follows from it, are probably false. As the precursor lands, a ligand already lets go of much of its hold on the metal, so its binding includes that, and its first barriers aren't those of the whole molecule. Whether a search finds such a form is partly chance, and can make similar precursors' binding differ by over 2 eV. The precursor's carbon has no sink in the model's main runs, so any that stays shuts the face, and limits the growth by assumption. A lack of deposition by the precursor alone, or a window's upper end, is therefore no sign that it's stable. In the other limit, if its carbon can also become graphite with no barrier, which may be too easy, the precursor alone first goes on depositing at 50 °C in rev-vdW-DF2. Only bare C atoms and chains become graphite, so any other fragments can jam the face, and delay that by over 100 K.", "rev-vdW-DF2": 0.0, "r²SCAN+rVV10": 0.0, "optB88-vdW": 0.0, "RPBE": 0.0}, {"member": "Cu(hfac)(cod)", "note": "As the precursor lands, a ligand already lets go of much of its hold on the metal, so its binding includes that, and its first barriers aren't those of the whole molecule. Whether a search finds such a form is partly chance, and can make similar precursors' binding differ by over 2 eV. The precursor's carbon has no sink in the model's main runs, so any that stays shuts the face, and limits the growth by assumption. A lack of deposition by the precursor alone, or a window's upper end, is therefore no sign that it's stable. In the other limit, if its carbon can also become graphite with no barrier, which may be too easy, the precursor alone first goes on depositing at 50 °C in rev-vdW-DF2. Only bare C atoms and chains become graphite, so any other fragments can jam the face, and delay that by over 100 K. Growth counts as self-limited at 450 to 650 °C in rev-vdW-DF2; 450 to 650 °C in r²SCAN+rVV10; 450 to 650 °C in optB88-vdW, though it's unlimited at a lower temperature. Only thresholds tell the two apart, so it may still rise in step with the dose. ", "rev-vdW-DF2": 0.0, "r²SCAN+rVV10": 0.0, "optB88-vdW": 0.0, "RPBE": 0.0}, {"member": "Cu(hfac)(vtms)", "note": "The precursor's carbon has no sink in the model's main runs, so any that stays shuts the face, and limits the growth by assumption. A lack of deposition by the precursor alone, or a window's upper end, is therefore no sign that it's stable. In the other limit, if its carbon can also become graphite with no barrier, which may be too easy, the precursor alone still stops up to 650 °C in rev-vdW-DF2. Other residues, or fragments that don't reach bare C, can still shut the face, so that is no sign of stability either.", "rev-vdW-DF2": 0.0, "r²SCAN+rVV10": 0.0, "optB88-vdW": 0.0, "RPBE": 0.0}, {"member": "Cu(hfac)2", "note": "As the precursor lands, a ligand already lets go of much of its hold on the metal, so its binding includes that, and its first barriers aren't those of the whole molecule. Whether a search finds such a form is partly chance, and can make similar precursors' binding differ by over 2 eV. The precursor's carbon has no sink in the model's main runs, so any that stays shuts the face, and limits the growth by assumption. A lack of deposition by the precursor alone, or a window's upper end, is therefore no sign that it's stable. In the other limit, if its carbon can also become graphite with no barrier, which may be too easy, the precursor alone still stops up to 650 °C in rev-vdW-DF2. Other residues, or fragments that don't reach bare C, can still shut the face, so that is no sign of stability either.", "rev-vdW-DF2": 0.0, "r²SCAN+rVV10": 0.0, "optB88-vdW": 0.0, "RPBE": 0.0}, {"member": "[Cu(Me-amd)]2", "note": "As the precursor lands, a ligand already lets go of much of its hold on the metal, so its binding includes that, and its first barriers aren't those of the whole molecule. Whether a search finds such a form is partly chance, and can make similar precursors' binding differ by over 2 eV. The precursor's carbon has no sink in the model's main runs, so any that stays shuts the face, and limits the growth by assumption. A lack of deposition by the precursor alone, or a window's upper end, is therefore no sign that it's stable. In the other limit, if its carbon can also become graphite with no barrier, which may be too easy, the precursor alone first goes on depositing at 125 °C in rev-vdW-DF2. Only bare C atoms and chains become graphite, so any other fragments can jam the face, and delay that by over 100 K.", "rev-vdW-DF2": 0.0, "r²SCAN+rVV10": 0.0, "optB88-vdW": 0.0, "RPBE": 0.0}, {"member": "[Cu(iPr-amd)]2", "note": "As the precursor lands, a ligand already lets go of much of its hold on the metal, so its binding includes that, and its first barriers aren't those of the whole molecule. Whether a search finds such a form is partly chance, and can make similar precursors' binding differ by over 2 eV. The precursor's carbon has no sink in the model's main runs, so any that stays shuts the face, and limits the growth by assumption. A lack of deposition by the precursor alone, or a window's upper end, is therefore no sign that it's stable. In the other limit, if its carbon can also become graphite with no barrier, which may be too easy, the precursor alone first goes on depositing at 50 °C in rev-vdW-DF2. Only bare C atoms and chains become graphite, so any other fragments can jam the face, and delay that by over 100 K.", "rev-vdW-DF2": 0.0, "r²SCAN+rVV10": 0.0, "optB88-vdW": 0.0, "RPBE": 0.0}, {"member": "[CuCl]3", "note": "With shared crowding, 0 K. For this halide the functionals may err downhill. rev-vdW-DF2's enthalpy of 1/4 [CuCl]4(g) → Cu(s) + 1/2 Cl2(g) at 25 °C is 0.72 eV, 28% under ωB97M-V's 1.00 (which uses the metal's measured sublimation), and optB88-vdW's is near it. So their growth, above all by the precursor alone, may be false or begin too cold. In rev-vdW-DF2 CuCl's dose is over 10,000 times its vapour pressure at 50 °C, so it would probably just condense there. The model doesn't let it, so any growth there may be false.", "rev-vdW-DF2": 150.0, "r²SCAN+rVV10": 125.0, "optB88-vdW": 150.0, "RPBE": 0.0}, {"member": "[CuI]3", "note": "For this halide the functionals may err downhill. rev-vdW-DF2's enthalpy of 1/4 [CuI]4(g) → Cu(s) + 1/2 I2(g) at 25 °C is 0.16 eV, 62% under ωB97M-V's 0.42 (which uses the metal's measured sublimation), and optB88-vdW's is near it. So their growth, above all by the precursor alone, may be false or begin too cold. In rev-vdW-DF2 CuI's dose is over 10,000 times its vapour pressure at 50 to 175 °C, so it would probably just condense there. The model doesn't let it, so any growth there may be false.", "rev-vdW-DF2": 0.0, "r²SCAN+rVV10": 0.0, "optB88-vdW": 0.0, "RPBE": 0.0}], "agreement": {"margin": 25.0, "all methods but RPBE": {"on_each_member's_sign": {"agree": 2, "disagree": 0, "too_close_to_tell": 9}, "on_each_pair's_order": {"agree": 17, "disagree": 0, "too_close_to_tell": 38}}, "all methods": {"on_each_member's_sign": {"agree": 0, "disagree": 0, "too_close_to_tell": 11}, "on_each_pair's_order": {"agree": 0, "disagree": 0, "too_close_to_tell": 55}}, "r²SCAN+rVV10 against rev-vdW-DF2": {"on_each_member's_sign": {"agree": 3, "disagree": 0, "too_close_to_tell": 8}, "on_each_pair's_order": {"agree": 26, "disagree": 0, "too_close_to_tell": 29}, "mean_difference": -9.09, "mean_absolute_difference_as_percent_of_the_mean_size": 30.8, "mean_absolute_difference_in_changes_between_members_as_percent_of_their_mean_size": 30.9}, "optB88-vdW against rev-vdW-DF2": {"on_each_member's_sign": {"agree": 2, "disagree": 0, "too_close_to_tell": 9}, "on_each_pair's_order": {"agree": 17, "disagree": 0, "too_close_to_tell": 38}, "mean_difference": -6.82, "mean_absolute_difference_as_percent_of_the_mean_size": 38.5, "mean_absolute_difference_in_changes_between_members_as_percent_of_their_mean_size": 43.6}, "RPBE against rev-vdW-DF2": {"on_each_member's_sign": {"agree": 0, "disagree": 0, "too_close_to_tell": 11}, "on_each_pair's_order": {"agree": 0, "disagree": 0, "too_close_to_tell": 55}, "mean_difference": -29.5, "mean_absolute_difference_as_percent_of_the_mean_size": 100.0, "mean_absolute_difference_in_changes_between_members_as_percent_of_their_mean_size": 100.0}}}]}